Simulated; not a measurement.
{"material": "P6₃/mmc Ta₄AlC₃(0001) on P-4m2 HgCdTe₂(001) [zincblende (100)]", "family": "metals on semiconductors and insulators", "design": {"substrate": "HgCdTe2", "film": "Ta4AlC3", "fit": 1}, "method": "One abrupt interface between two stoichiometric slabs in vacuum, at 0 K, with the film strained to the substrate. Indices are on the axes of each space group's standard setting. Each crystal was relaxed beforehand in r²SCAN+rVV10 in VASP. The learned potential PET-MAD ranked its faces and endings, and with D3 chose the arrangement, and but for magnetic metals and some other magnets set the film's thinning and inner displacements and each slab's far face, which DFT holds as they are. r²SCAN+rVV10 in our DFT code (PAW, 480 eV, dipole correction) relaxed up to 6 Å on each side of the interface, and the same atoms of each slab alone, for up to three pairs of endings. The values are those of the pair with the highest work of separation less the cost of its two cuts, which is the potential's less what the bare slabs gain in DFT. Band edges are those of the unstrained bulk crystals in HSE06, plus any spin–orbit shift from r²SCAN in VASP, lined up by the atoms' potentials in each slab's middle, and followed to the interface along any field there.", "check_against_measurements": {"summary": "The barriers were compared with published measurements on 249 pairs, whatever face was measured and with a pair's two barriers related by its measured gap, and were 0.45 eV off for electrons and 0.53 for holes (root mean square), with the largest misses on wide gaps. Their differences between two substrates under one metal beat predicting none, though for electrons only narrowly without the gaps of over 5 eV, but those between two metals on one substrate didn't: they were 0.44 eV off against 0.38, though 70% of those measured at 0.2 eV or more had the right sign. The works were compared with those of 62 pairs, mostly from liquid drops on ceramics or glass and then raised by 28% (the median by which the solid metals' calculated surface energies exceed their liquids' measured surface tensions), and were 0.76 J/m² too high on average, most of all on nitrides, SiC and diamond, and their differences were worse than predicting none (1.04 against 0.54 J/m²). The dipole is unchecked. Where two metals' barriers were calculated to differ by 0.65 eV or more, the measured difference was typically a third of that, so a ranking of metals is the calculation's, and may not hold in real contacts. The 25 electron barriers that were calculated at 0.6 eV or less, with 1.5 eV or more for holes, were 0.5 eV too low on average. About a fifth of the library was added after this comparison: most of its magnets, ordered alloys and semimetals, every crystal of over 24 atoms, and those with Pr, Nd or a noble gas. Eleven electron barriers with those metals, seven of them Cr's, were then 0.77 eV off, or 0.43 without Cr on BN, which was 2.2 eV too low. Three more were stopped unfinished.", "properties": {"electron barrier": {"bar": "missed, with an error in a change of substrate of 0.63 eV, against a bar of 0.40 and 1.31 for predicting no change", "least_change_taken_as_resolved": "0.65 eV"}, "hole barrier": {"bar": "missed, with an error in a change of substrate of 0.80 eV, against a bar of 0.40 and 1.71 for predicting no change", "least_change_taken_as_resolved": "0.8 eV"}}, "failed": {"a barrier's change between two metals on one substrate": "an error of 0.44 eV, against a bar of 0.40 and 0.38 for predicting no change", "work of separation": "an error in a change of 1.04 J/m², against a bar of 0.45 and 0.54 for predicting no change"}}, "warnings": ["Spin–orbit coupling may close or invert HgCdTe₂'s gap, which these edges don't allow for, so they may be out by a few tenths of an eV.", "Under this face, HgCdTe₂'s ordered cell has planes with unlike shares of Hg and Cd, where a random alloy's are alike. So its bare levels and the values belong to this ordering and ending, and needn't be the alloy's.", "HgCdTe₂ is a small ordered cell, which stands for a crystal whose mixed atoms are usually disordered. Its gap and band edges may differ from a random one's by a few tenths of an eV.", "Nothing tests how far the two crystals would react in time, or whether this interface could be grown. Other faces, endings or oxygen contents can give very different values."], "caution": "Some of these results are doubtful; see the notes after them.", "substrate": {"formula": "HgCdTe2", "space_group": "P-4m2", "lattice_lengths_A": [4.609, 4.609, 6.555], "face": "(001)", "cells_in_the_ending": 2, "outer_planes_before_relaxing": "Hg, Te₂ at 1.6 Å", "on_the_relaxed_bare_face": "each element's outermost atom lies at a depth of 0.0 Å for Hg, 0.1 Å for Te and 1.8 Å for Cd", "hse06_gap_eV": 0.43, "r2scan_rvv10_gap_without_spin_orbit_coupling_eV": 0.29, "spin_orbit_coupling_included": true, "bare_ionisation_energy_eV": 5.08, "bare_electron_affinity_eV": 4.64}, "film": {"formula": "Ta4AlC3", "space_group": "P6_3/mmc", "lattice_lengths_A": [3.118, 3.118, 24.13], "face": "(0001)", "cells_in_the_ending": 1, "outer_planes_before_relaxing": "Ta, C at 1.2 Å, Ta at 2.5 Å", "on_the_relaxed_bare_face": "each element's outermost atom lies at a depth of 0.0 Å for Ta, 1.1 Å for C and 9.8 Å for Al", "note": "The lattice lengths are the unstrained crystal's, and the bare levels the strained film's.", "bare_work_function_eV": 4.9}, "fit": "15 cells of Ta₄AlC₃(0001) on 6 of HgCdTe₂(001), with [11-20] along [010], in 127.5 Å² and 216 atoms; the film is strained by +2.4% and −1.5% in the plane and −0.3% along its normal", "values": {"electron_barrier_eV": -0.4, "hole_barrier_eV": 0.83, "work_of_separation_J_per_m2": 2.15, "shortest_distance_across_A": 2.71, "interface_dipole_eV": 0.66}, "standard_errors": {"electron_barrier_eV": 0.4, "hole_barrier_eV": 0.4, "interface_dipole_eV": 0.4}, "definitions": {"electron_barrier_eV": "The substrate's conduction edge less the Fermi level.", "hole_barrier_eV": "The Fermi level less the substrate's valence edge.", "work_of_separation_J_per_m2": "The energy to part the interface into two relaxed slabs, with the film still strained.", "shortest_distance_across_A": "The shortest distance between an atom of the substrate and one of the film.", "interface_dipole_eV": "How far joining raises the film's levels against the substrate's, from where a common vacuum level puts them.", "standard_errors": "Rough allowances for tied endings, a field in a slab, charge in r²SCAN's bands or a semimetal's gap on the k-mesh. They aren't statistical, and leave out the method's own error."}, "search": ["the learned potential PET-MAD, with D3's dispersion, relaxed 32 placings of 2 pairs of endings, and has a work of separation of 2.40 J/m² for this one", "HgCdTe₂(001) is made neutral by a partly filled outer plane, and ends, before relaxing and in 2 cells of its face, in Hg, Te₂ at 1.6 Å", "Ta₄AlC₃ ends, before relaxing and in one cell of its face, in Ta, C at 1.2 Å, Ta at 2.5 Å", "HgCdTe₂'s indices are on its ordered cell's axes, and its (001) is the (100) face of its parent zincblende"], "other_endings": ["in the same DFT with Ta₄AlC₃ ending in Al, Ta at 2.2 Å, which ranks 0.88 J/m² behind: electron barrier −0.45 eV, hole barrier 0.88 eV, dipole +0.21 eV and work of separation 1.28 J/m², with a bare work function of 4.41 eV for Ta₄AlC₃ and Al–Hg nearest across (its joined cell's furthest atom, of Hg, moved 2.58 Å; less sure, for charge in r²SCAN's own bands, a negative barrier, a rearranged joined cell and a rearranged bare slab)"], "bonding": "shortest distance across 2.71 Å (Ta–Te, the film's atom first); contacts within 1.17 times their covalent radii and 0.7 Å of both atoms' shortest: Ta–Te 14.1 per nm² at 2.71–3.04 Å, Ta–Hg 7.1 per nm² at 2.89–3.26 Å", "structure": {"cell_A": [[0.0, 9.218, 0.0], [-13.827, -4.609, 0.0], [0.0, 0.0, 50.4]], "symbols": "Hg Te Te Cd Cd Te Te Hg Hg Te Te Cd Cd Te Te Hg Hg Te Te Cd Cd Te Te Hg Hg Te Te Cd Cd Te Te Hg Hg Te Te Cd Cd Te Te Hg Hg Te Te Cd Cd Te Te Hg Hg Te Te Cd Cd Te Te Hg Hg Te Te Cd Cd Te Te Hg Hg Te Te Cd Cd Te Te Hg Hg Te Te Cd Cd Te Te Hg Hg Te Te Cd Cd Te Te Hg Hg Te Te Cd Cd Te Te Hg Al Ta C Ta C Ta C Ta Al Ta C Ta C Ta C Ta Al Ta C Ta C Ta C Ta Al Ta C Ta C Ta C Ta Al Ta C Ta C Ta C Ta Al Ta C Ta C Ta C Ta Al Ta C Ta C Ta C Ta Al Ta C Ta C Ta C Ta Al Ta C Ta C Ta C Ta Al Ta C Ta C Ta C Ta Al Ta C Ta C Ta C Ta Al Ta C Ta C Ta C Ta Al Ta C Ta C Ta C Ta Al Ta C Ta C Ta C Ta Al Ta C Ta C Ta C Ta", "substrate_atoms": 96, "positions_from_the_learned_potential_A": [[-9.22, 0.0, 7.3], [-9.22, -2.63, 7.41], [-9.22, 2.63, 7.42], [-6.91, 2.3, 9.11], [-6.92, 6.9, 9.11], [-6.9, 4.6, 10.74], [-11.53, 4.6, 10.74], [-9.22, -0.0, 12.39], [-9.22, 4.61, 12.39], [-9.22, -2.3, 14.04], [-9.22, 2.3, 14.04], [-6.91, 2.3, 15.67], [-6.91, 6.91, 15.67], [-6.91, 4.61, 17.3], [-11.52, 4.61, 17.3], [-9.22, -0.0, 18.94], [-9.22, 4.61, 18.94], [-9.22, -2.3, 20.59], [-9.22, 2.3, 20.59], [-6.91, 2.3, 22.22], [-6.91, 6.91, 22.22], [-6.91, 4.61, 23.85], [-11.52, 4.61, 23.85], [-9.22, -0.0, 25.5], [-9.22, 4.61, 25.5], [-9.36, -2.32, 27.27], [-9.09, 2.33, 27.24], [-6.89, 3.36, 28.78], [-6.9, 6.34, 28.5], [-4.58, -0.91, 31.18], [-9.73, 5.37, 31.24], [-6.52, 5.17, 30.96], [-13.83, -4.61, 7.3], [-13.82, 1.98, 7.41], [-0.0, 2.63, 7.42], [-11.52, -2.31, 9.11], [-11.52, 2.3, 9.11], [-11.51, -0.01, 10.74], [-2.32, 4.6, 10.74], [0.0, 0.0, 12.39], [0.0, 4.61, 12.39], [-0.0, 6.91, 14.04], [0.0, 2.3, 14.04], [-11.52, -2.3, 15.67], [-11.52, 2.3, 15.67], [-11.52, -0.0, 17.3], [-2.3, 4.61, 17.3], [0.0, 0.0, 18.94], [0.0, 4.61, 18.94], [-0.0, 6.91, 20.59], [0.0, 2.3, 20.59], [-11.52, -2.3, 22.22], [-11.52, 2.3, 22.22], [-11.52, -0.0, 23.85], [-2.3, 4.61, 23.85], [0.0, 0.0, 25.5], [0.0, 4.61, 25.5], [-0.05, 6.88, 27.13], [-13.82, -2.3, 27.15], [-11.68, -3.42, 28.64], [-11.5, 2.94, 28.45], [-9.06, 0.86, 31.11], [-1.09, 5.63, 31.11], [-12.53, 3.7, 30.9], [-4.61, 4.61, 7.3], [-4.61, 1.98, 7.41], [-4.61, 7.24, 7.42], [-2.3, 6.91, 9.11], [-2.31, 2.3, 9.11], [-2.29, -0.01, 10.74], [-6.93, -0.01, 10.74], [-4.61, 4.61, 12.39], [-4.61, 0.0, 12.39], [-4.61, 2.3, 14.04], [-4.61, 6.91, 14.04], [-2.3, 6.91, 15.67], [-2.3, 2.3, 15.67], [-2.3, -0.0, 17.3], [-6.91, 0.0, 17.3], [-4.61, 4.61, 18.94], [-4.61, 0.0, 18.94], [-4.61, 2.3, 20.59], [-4.61, 6.91, 20.59], [-2.3, 6.91, 22.22], [-2.3, 2.3, 22.22], [-2.3, -0.0, 23.85], [-6.91, 0.0, 23.85], [-4.61, 4.61, 25.5], [-4.61, 0.0, 25.5], [-4.71, 2.32, 27.2], [-4.48, 6.96, 27.21], [-2.18, 7.83, 28.73], [-2.35, 1.6, 28.52], [-12.76, -1.99, 31.16], [-4.4, 2.66, 31.19], [-1.53, 0.39, 30.88], [-0.9, 2.42, 43.1], [-13.8, -0.65, 40.91], [-1.81, 3.95, 39.72], [-0.88, 2.42, 38.44], [-13.75, -0.66, 37.14], [-1.73, 3.94, 35.82], [-0.79, 2.43, 34.5], [-13.74, -0.6, 33.33], [-3.67, 3.95, 43.1], [-2.74, 5.49, 40.91], [-4.57, 5.49, 39.72], [-3.64, 3.95, 38.44], [-2.68, 5.49, 37.14], [-4.51, 5.48, 35.83], [-3.58, 3.93, 34.55], [-2.65, 5.48, 33.39], [-0.9, 8.56, 43.1], [-13.8, -3.72, 40.91], [-1.81, 0.88, 39.72], [-0.88, 8.56, 38.44], [-13.76, -3.72, 37.12], [-1.73, 0.88, 35.8], [-0.82, 8.56, 34.51], [-13.73, -3.71, 33.29], [-3.67, 0.88, 43.1], [-2.74, 2.42, 40.91], [-4.57, 2.42, 39.72], [-3.64, 0.88, 38.44], [-2.69, 2.41, 37.13], [-4.53, 2.39, 35.83], [-3.59, 0.88, 34.51], [-2.65, 2.42, 33.38], [-6.43, 2.42, 43.1], [-5.51, 3.96, 40.91], [-7.34, 3.95, 39.72], [-6.41, 2.42, 38.44], [-5.46, 3.94, 37.15], [-7.28, 3.92, 35.84], [-6.36, 2.41, 34.52], [-5.43, 3.96, 33.42], [-0.9, 5.49, 43.1], [-13.8, 2.42, 40.91], [-1.81, 7.03, 39.72], [-0.88, 5.49, 38.44], [-13.76, 2.42, 37.13], [-1.75, 7.05, 35.83], [-0.86, 5.53, 34.55], [-13.72, 2.43, 33.31], [-3.67, 7.02, 43.1], [-2.74, -0.65, 40.91], [-4.57, -0.65, 39.72], [-3.64, 7.03, 38.44], [-2.7, -0.64, 37.13], [-4.54, -0.65, 35.81], [-3.61, 7.02, 34.54], [-2.68, -0.67, 33.4], [-6.43, -0.66, 43.1], [-5.51, 0.88, 40.91], [-7.34, 0.88, 39.72], [-6.41, -0.66, 38.44], [-5.47, 0.87, 37.14], [-7.26, 0.88, 35.81], [-6.35, -0.66, 34.51], [-5.38, 0.88, 33.31], [-9.2, 0.88, 43.1], [-8.27, 2.42, 40.91], [-10.1, 2.42, 39.72], [-9.17, 0.88, 38.44], [-8.24, 2.4, 37.14], [-10.07, 2.41, 35.83], [-9.12, 0.88, 34.54], [-8.19, 2.41, 33.37], [-6.43, 5.49, 43.1], [-5.51, 7.03, 40.91], [-7.34, -2.19, 39.72], [-6.41, 5.49, 38.44], [-5.46, 7.03, 37.14], [-7.28, -2.18, 35.84], [-6.35, 5.48, 34.64], [-5.46, 6.97, 33.38], [-9.2, -2.19, 43.1], [-8.27, -0.65, 40.91], [-10.1, -0.65, 39.72], [-9.17, -2.19, 38.44], [-8.24, -0.65, 37.14], [-10.08, -0.66, 35.8], [-9.11, -2.18, 34.54], [-8.19, -0.64, 33.37], [-11.96, -0.66, 43.1], [-11.04, 0.88, 40.91], [-12.87, 0.88, 39.72], [-11.94, -0.66, 38.44], [-11.01, 0.88, 37.13], [-12.84, 0.88, 35.78], [-11.89, -0.63, 34.49], [-10.92, 0.9, 33.34], [-9.2, 3.95, 43.1], [-8.27, 5.49, 40.91], [-10.1, 5.49, 39.72], [-9.17, 3.95, 38.44], [-8.23, 5.49, 37.14], [-10.04, 5.5, 35.83], [-9.11, 3.95, 34.55], [-8.14, 5.5, 33.45], [-11.96, -3.73, 43.1], [-11.04, -2.19, 40.91], [-12.87, -2.19, 39.72], [-11.94, -3.73, 38.44], [-11.0, -2.19, 37.14], [-12.8, -2.18, 35.79], [-11.88, -3.72, 34.5], [-10.96, -2.21, 33.34], [-11.96, 2.42, 43.1], [-11.04, 3.96, 40.91], [-12.87, 3.95, 39.72], [-11.94, 2.42, 38.44], [-11.0, 3.95, 37.13], [-12.82, 3.97, 35.78], [-11.9, 2.4, 34.52], [-10.93, 3.96, 33.41]], "relaxed_positions_A": [[-9.22, 0.0, 7.3], [-9.22, -2.63, 7.41], [-9.22, 2.63, 7.42], [-6.91, 2.3, 9.11], [-6.92, 6.9, 9.11], [-6.9, 4.6, 10.74], [-11.53, 4.6, 10.74], [-9.22, 0.0, 12.39], [-9.22, 4.61, 12.39], [-9.22, -2.3, 14.04], [-9.22, 2.3, 14.04], [-6.91, 2.3, 15.67], [-6.91, 6.91, 15.67], [-6.91, 4.61, 17.3], [-11.52, 4.61, 17.3], [-9.22, 0.0, 18.94], [-9.22, 4.61, 18.94], [-9.22, -2.3, 20.59], [-9.22, 2.3, 20.59], [-6.91, 2.3, 22.22], [-6.91, 6.91, 22.22], [-6.91, 4.61, 23.85], [-11.52, 4.61, 23.85], [-9.22, 0.0, 25.5], [-9.22, 4.61, 25.5], [-9.35, -2.29, 27.23], [-9.07, 2.33, 27.23], [-6.89, 3.4, 28.85], [-6.89, 6.33, 28.45], [-4.64, -0.93, 31.08], [-9.75, 5.38, 31.14], [-6.46, 5.27, 30.99], [-13.83, -4.61, 7.3], [-13.82, 1.98, 7.41], [-0.0, 2.63, 7.42], [-11.52, -2.31, 9.11], [-11.52, 2.3, 9.11], [-11.51, -0.01, 10.74], [-2.32, 4.6, 10.74], [0.0, 0.0, 12.39], [0.0, 4.61, 12.39], [0.0, 6.91, 14.04], [0.0, 2.3, 14.04], [-11.52, -2.3, 15.67], [-11.52, 2.3, 15.67], [-11.52, 0.0, 17.3], [-2.3, 4.61, 17.3], [0.0, 0.0, 18.94], [0.0, 4.61, 18.94], [0.0, 6.91, 20.59], [0.0, 2.3, 20.59], [-11.52, -2.3, 22.22], [-11.52, 2.3, 22.22], [-11.52, 0.0, 23.85], [-2.3, 4.61, 23.85], [0.0, 0.0, 25.5], [0.0, 4.61, 25.5], [-0.06, 6.87, 27.11], [-13.81, -2.29, 27.11], [-11.68, -3.47, 28.62], [-11.5, 2.93, 28.45], [-9.11, 0.84, 31.04], [-1.15, 5.62, 31.03], [-12.57, 3.64, 30.91], [-4.61, 4.61, 7.3], [-4.61, 1.98, 7.41], [-4.61, 7.24, 7.42], [-2.3, 6.91, 9.11], [-2.31, 2.3, 9.11], [-2.29, -0.01, 10.74], [-6.93, -0.01, 10.74], [-4.61, 4.61, 12.39], [-4.61, 0.0, 12.39], [-4.61, 2.3, 14.04], [-4.61, 6.91, 14.04], [-2.3, 6.91, 15.67], [-2.3, 2.3, 15.67], [-2.3, 0.0, 17.3], [-6.91, 0.0, 17.3], [-4.61, 4.61, 18.94], [-4.61, 0.0, 18.94], [-4.61, 2.3, 20.59], [-4.61, 6.91, 20.59], [-2.3, 6.91, 22.22], [-2.3, 2.3, 22.22], [-2.3, 0.0, 23.85], [-6.91, 0.0, 23.85], [-4.61, 4.61, 25.5], [-4.61, 0.0, 25.5], [-4.72, 2.32, 27.16], [-4.44, 6.96, 27.2], [-2.13, 7.84, 28.83], [-2.35, 1.55, 28.45], [-12.73, -1.97, 31.08], [-4.52, 2.58, 31.1], [-1.58, 0.5, 30.93], [-0.9, 2.4, 43.06], [-13.8, -0.67, 40.87], [-1.81, 3.94, 39.69], [-0.88, 2.4, 38.41], [-13.76, -0.67, 37.08], [-1.77, 3.93, 35.75], [-0.83, 2.42, 34.44], [-13.75, -0.64, 33.27], [-3.67, 3.93, 43.06], [-2.74, 5.48, 40.87], [-4.57, 5.47, 39.69], [-3.64, 3.93, 38.41], [-2.7, 5.47, 37.1], [-4.52, 5.47, 35.76], [-3.6, 3.93, 34.49], [-2.65, 5.48, 33.34], [-0.9, 8.54, 43.06], [-13.8, -3.74, 40.87], [-1.81, 0.86, 39.69], [-0.88, 8.54, 38.41], [-13.76, -3.74, 37.08], [-1.76, 0.87, 35.73], [-0.84, 8.54, 34.43], [-13.75, -3.71, 33.25], [-3.67, 0.86, 43.06], [-2.74, 2.4, 40.87], [-4.57, 2.4, 39.69], [-3.64, 0.86, 38.41], [-2.7, 2.4, 37.09], [-4.53, 2.38, 35.76], [-3.61, 0.86, 34.44], [-2.7, 2.41, 33.31], [-6.43, 2.4, 43.06], [-5.51, 3.94, 40.87], [-7.34, 3.94, 39.69], [-6.41, 2.4, 38.41], [-5.47, 3.93, 37.09], [-7.31, 3.92, 35.76], [-6.38, 2.4, 34.47], [-5.43, 3.93, 33.35], [-0.9, 5.47, 43.06], [-13.8, 2.4, 40.87], [-1.81, 7.01, 39.69], [-0.88, 5.47, 38.41], [-13.76, 2.41, 37.08], [-1.78, 7.03, 35.76], [-0.86, 5.5, 34.48], [-13.74, 2.4, 33.25], [-3.67, 7.01, 43.06], [-2.74, -0.67, 40.87], [-4.57, -0.67, 39.69], [-3.64, 7.01, 38.41], [-2.71, -0.66, 37.09], [-4.53, -0.66, 35.75], [-3.63, 7.0, 34.5], [-2.71, -0.7, 33.32], [-6.43, -0.67, 43.06], [-5.51, 0.87, 40.87], [-7.34, 0.86, 39.69], [-6.41, -0.67, 38.41], [-5.47, 0.86, 37.09], [-7.3, 0.86, 35.74], [-6.37, -0.69, 34.47], [-5.43, 0.86, 33.29], [-9.2, 0.86, 43.06], [-8.27, 2.4, 40.87], [-10.1, 2.4, 39.69], [-9.17, 0.86, 38.41], [-8.24, 2.39, 37.1], [-10.07, 2.4, 35.75], [-9.14, 0.86, 34.48], [-8.22, 2.37, 33.3], [-6.43, 5.47, 43.06], [-5.51, 7.01, 40.87], [-7.34, -2.21, 39.69], [-6.41, 5.47, 38.41], [-5.47, 7.01, 37.09], [-7.3, -2.2, 35.76], [-6.37, 5.46, 34.53], [-5.45, 6.99, 33.33], [-9.2, -2.21, 43.06], [-8.27, -0.67, 40.87], [-10.1, -0.67, 39.69], [-9.17, -2.21, 38.41], [-8.24, -0.67, 37.09], [-10.07, -0.68, 35.74], [-9.12, -2.21, 34.48], [-8.22, -0.65, 33.3], [-11.97, -0.67, 43.06], [-11.04, 0.87, 40.87], [-12.87, 0.86, 39.69], [-11.94, -0.67, 38.41], [-11.01, 0.86, 37.08], [-12.86, 0.88, 35.72], [-11.91, -0.65, 34.45], [-10.93, 0.87, 33.28], [-9.2, 3.93, 43.06], [-8.27, 5.48, 40.87], [-10.1, 5.47, 39.69], [-9.17, 3.93, 38.41], [-8.24, 5.47, 37.09], [-10.07, 5.47, 35.75], [-9.12, 3.93, 34.48], [-8.18, 5.47, 33.35], [-11.97, -3.75, 43.06], [-11.04, -2.21, 40.87], [-12.87, -2.21, 39.69], [-11.94, -3.75, 38.41], [-11.01, -2.21, 37.08], [-12.82, -2.21, 35.73], [-11.89, -3.74, 34.43], [-10.96, -2.24, 33.28], [-11.97, 2.4, 43.06], [-11.04, 3.94, 40.87], [-12.87, 3.94, 39.69], [-11.94, 2.4, 38.41], [-11.01, 3.94, 37.09], [-12.83, 3.96, 35.71], [-11.91, 2.39, 34.45], [-10.94, 3.93, 33.32]], "largest_force_eV_per_A": 0.055}, "notes_on_the_results": {"known_limit": "Against measurements of liquid metals on crystals with a gap, this method's works of separation did worse than predicting no change. They are those of ideal, clean faces, and can be many times the measured ones, above all on diamond, SiC and nitrides. ", "warnings": ["HgCdTe₂'s bare levels, and so the dipole, are those of its partly filled plane, and may be far from a real surface's. So may the line-up, where the crystals hardly bond.", "The Fermi level has reached r²SCAN's own conduction band, whose carriers hold it back, so the barriers are less sure. The edges are read just behind the relaxed atoms.", "A negative barrier's size isn't reliable, since the edges were corrected after the charge had settled, and the k-mesh misses the band's extremum. It means that there is little or no barrier, and that the other is about the gap.", "The joined cell has rearranged, moving an atom of Te in HgCdTe₂ by 4.4 Å, and another search could end elsewhere.", "The crystals have begun to react or mix, and the values include that. These atoms have lost at least half of their shortest bonds to their own crystal, and are bonded to the other: 1 Te of HgCdTe₂ (from Cd to Ta).", "Alone, the slab of HgCdTe₂ has rearranged, moving an atom of Hg by 1.5 Å. Its bare levels are that slab's, and the work is measured against it."]}, "run_times": ["structure search with the learned potential PET-MAD and D3 (216 atoms): 445 s on 16 vCPUs (AMD EPYC).", "r²SCAN+rVV10 potentials and edges of a bulk crystal in our DFT code (4 atoms): 4 s on 16 vCPUs (AMD EPYC).", "HSE06 band edges of a bulk crystal in our DFT code (4 atoms): 8 s on 16 vCPUs (AMD EPYC).", "r²SCAN+rVV10 relaxation of a slab in our DFT code, 5 runs (96 to 216 atoms): 121 to 1,915 s each on 16 vCPUs (AMD EPYC, Intel Xeon).", "r²SCAN+rVV10 single point of a slab in our DFT code, 2 runs (216 atoms): 357 to 523 s each on 60 vCPUs (Intel Xeon).", "r²SCAN+rVV10 single point of a slab in our DFT code, 3 runs (96 to 120 atoms): 92 to 172 s each on 16 vCPUs (AMD EPYC, Intel Xeon)."]}